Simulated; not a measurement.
{"formula": "SrPtP2O7", "space_group": "Imma", "property": "effective masses", "method": {"name": "r²SCAN without spin–orbit coupling or phonons, as the bare bands' conductivity masses, averaged over each edge's carriers at 300 K", "program": "The DFT code and BoltzTraP2 26.3.1"}, "notes": ["A carrier's mass is the harmonic mean over directions.", "The distance to the next band is the least at one k-point, among the states within 0.1 eV of the edge.", "Spin–orbit coupling on its heavy atoms can change the masses markedly.", "Values are capped at 50 mₑ. A heavier mass is only rough, and the interpolation's noise can make it far too light.", "Coordinates of k are in the reciprocal axes of the conventional cell."], "caution": "Some of these results are doubtful; see the notes after them.", "values": {"electron_mass_mₑ": 4.6, "electron_masses_by_direction_mₑ": {"along a": 2.9, "along c": 3.5, "along b": "over 50"}, "electron_density_of_states_mass_mₑ": 6.4, "effective_density_of_conduction_states_at_300_K_per_cm3": 4.1e+20, "conduction_bottom_at": "zone-boundary point k = (0, 0.5, 0.5)", "distance_to_the_next_conduction_band_eV": 0.24, "hole_mass_mₑ": 0.51, "hole_masses_by_direction_mₑ": {"along a": 0.17, "along b": "over 50", "along c": "over 50"}, "hole_density_of_states_mass_mₑ": 5.2, "effective_density_of_valence_states_at_300_K_per_cm3": 2.9e+20, "valence_top_at": "zone-boundary point k = (0, 1, 0)", "distance_to_the_next_valence_band_eV": 1.49}, "structure": {"cell": {"a": 6.052, "b": 13.404, "c": 7.44}, "sites": [["Sr", "4a", 0, 0, 0], ["Pt", "4c", 0.25, 0.25, 0.25], ["P", "8h", 0, 0.1429, 0.5522], ["O", "4e", 0, 0.25, 0.6505], ["O", "8h", 0, 0.0629, 0.6898], ["O", "16j", 0.2128, 0.1402, 0.4369]], "relaxed_in": "r²SCAN", "starting_structure": "a guess, made by putting other elements into another crystal's structure, and relaxing or resizing it with learned potentials"}, "ground_state": {"method": "r²SCAN", "program": "dft", "energy_above_hull_meV_per_atom": 3, "magnetic_order": "none"}, "notes_on_the_results": {"notes": ["Electrons, whose edge lies at the zone-boundary point k = (0, 0.5, 0.5): 2.89 mₑ along a, 3.48 along c and 54 along b, with a harmonic mean of 4.60. Their density-of-states mass, with all bands and valleys, is 6.43 mₑ. At the edge's own wavevector, the next band lies 0.45 eV higher. Among the states within 0.1 eV of the edge, that vertical distance falls to about 0.24 eV.", "The valence band comes within 0.02 eV of its top at the zone-boundary point k = (0, 0.5, 0.5) too.", "Holes, whose edge lies at the zone-boundary point k = (0, 1, 0): 0.17 mₑ along a, 830 along b and 1500 along c, with a harmonic mean of 0.51. Their band comes within 0.02 eV of that edge at the zone-boundary point k = (0, 0.5, 0.5), where the gap counts as direct. Their density-of-states mass, with all bands and valleys, is 5.16 mₑ. At the edge's own wavevector, the next band lies 1.61 eV lower. Among the states within 0.1 eV of the edge, that vertical distance falls to about 1.49 eV.", "The gap of these bands, 0.98 eV, is well under HSE06's with spin–orbit coupling, 2.28, so a light band's mass is probably too light.", "The remaining notes are on the crystal's structure and ground state.", "The crystal's relaxation began in space group Pnma with 44 atoms in the primitive cell, and ended within 0.03 Å of the higher symmetry of space group Imma.", "In our tests on compounds of Rh, Ir, Pd, Pt or Au with oxygen or a halogen, so narrow a gap in r²SCAN was typically 45 to 65% narrower than HSE06's, which may itself be too wide."], "on_the_method": {"known_error": "We have no test on bands as narrow as its electrons', whose masses depend strongly on the functional, and whose real carriers often hop as small polarons."}}, "run_times": {"this_property": ["r²SCAN single point with band energies, 6 runs (22 atoms, 75 k-points): from 5 s (bands at 34 k-points) to 25 s (bands at 320 k-points) on 16 vCPUs, summing to 1.7 min.", "BoltzTraP2, band interpolation and Boltzmann transport (22 atoms, 3 bands, 686 irreducible k-points): 17 s on 4 vCPUs (AMD EPYC).", "Together these used 29 vCPU-minutes."]}}